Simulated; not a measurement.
{"material": "CaAg", "structure_type": "space group Cmcm", "space_group": "Cmcm (63)", "method": "Plane-wave PAW DFT, on a perfect, fully ordered crystal. r²SCAN, PBEsol and RPBE each relaxed it at 0 K within its space group, and searched its primitive cell for a lower electronic or magnetic state. Each keeps its own lattice. The main method is r²SCAN, whose lattice and moments any further method takes, with no such search. Spin–orbit coupling is left out unless it's named. The values are thermal means at 295 K over the interpolated bands' Fermi surface, of both spins. ρλ is the resistivity times the mean free path if every state has the same path, and at equal specularity and reflection a lower one usually means that walls and grain boundaries cost less. Its mean is that of the mean conductivity. The ballistic conductance is per area of the named plane. Sheets are counted in the double-zone scheme where the space group sticks bands together. A separate HSE06 run did search for a lower state, and the doubts give its result. These values have no lab check of their own.", "conventional_cell_by_method": {"r²SCAN": {"a_A": 4.091, "b_A": 11.3064, "c_A": 4.6327}, "PBEsol": {"a_A": 4.0083, "b_A": 11.1728, "c_A": 4.61}, "RPBE": {"a_A": 4.156, "b_A": 11.6122, "c_A": 4.7685}}, "primitive_cell_in_r²SCAN": {"vectors_A": [[2.0455, -5.6532, 0.0], [2.0455, 5.6532, 0.0], [0.0, 0.0, 4.6327]], "fractional_sites": [["Ca", 0.8584, 0.1416, 0.25], ["Ca", 0.1416, 0.8584, 0.75], ["Ag", 0.5734, 0.4266, 0.25], ["Ag", 0.4266, 0.5734, 0.75]]}, "by_method": {"r²SCAN": {"rho_lambda_1e-16_ohm_m2": {"along a": 17.7, "along b": 15.5, "along c": 10.1, "mean": 13.6}, "ballistic_conductance_1e15_S_m2": {"(001)": 0.638, "(100)": 0.429, "(010)": 0.491, "(110)": 0.45, "(101)": 0.583, "(011)": 0.63, "(111)": 0.576, "mean over all planes": 0.55}, "area_of_both_spins_per_A2": 22.4, "mean_speed_1e5_m_s": 7.11, "states_per_eV_and_atom": 0.649}, "PBEsol": {"rho_lambda_1e-16_ohm_m2": {"along a": 17.4, "along b": 16.2, "along c": 9.74, "mean": 13.5}, "ballistic_conductance_1e15_S_m2": {"(001)": 0.658, "(100)": 0.435, "(010)": 0.483, "(110)": 0.451, "(101)": 0.598, "(011)": 0.642, "(111)": 0.586, "mean over all planes": 0.555}, "area_of_both_spins_per_A2": 22.6, "mean_speed_1e5_m_s": 6.73, "states_per_eV_and_atom": 0.668}, "RPBE": {"rho_lambda_1e-16_ohm_m2": {"along a": 19.8, "along b": 15.9, "along c": 10.8, "mean": 14.6}, "ballistic_conductance_1e15_S_m2": {"(001)": 0.594, "(100)": 0.39, "(010)": 0.473, "(110)": 0.413, "(101)": 0.537, "(011)": 0.589, "(111)": 0.533, "mean over all planes": 0.514}, "area_of_both_spins_per_A2": 20.9, "mean_speed_1e5_m_s": 6.86, "states_per_eV_and_atom": 0.657}, "r²SCAN with spin–orbit coupling": {"rho_lambda_1e-16_ohm_m2": {"along a": 17.8, "along b": 15.5, "along c": 10.2, "mean": 13.7}, "ballistic_conductance_1e15_S_m2": {"(001)": 0.633, "(100)": 0.426, "(010)": 0.489, "(110)": 0.447, "(101)": 0.579, "(011)": 0.625, "(111)": 0.572, "mean over all planes": 0.547}, "area_of_both_spins_per_A2": 22.3, "mean_speed_1e5_m_s": 7.07, "states_per_eV_and_atom": 0.65}, "LAK": {"rho_lambda_1e-16_ohm_m2": {"along a": 16.4, "along b": 14.8, "along c": 10.1, "mean": 13.2}, "ballistic_conductance_1e15_S_m2": {"(001)": 0.646, "(100)": 0.457, "(010)": 0.51, "(110)": 0.48, "(101)": 0.599, "(011)": 0.64, "(111)": 0.593, "mean over all planes": 0.568}, "area_of_both_spins_per_A2": 23.1, "mean_speed_1e5_m_s": 7.27, "states_per_eV_and_atom": 0.646}, "TASK": {"rho_lambda_1e-16_ohm_m2": {"along a": 17.4, "along b": 15.6, "along c": 10.3, "mean": 13.7}, "ballistic_conductance_1e15_S_m2": {"(001)": 0.627, "(100)": 0.431, "(010)": 0.481, "(110)": 0.454, "(101)": 0.577, "(011)": 0.621, "(111)": 0.571, "mean over all planes": 0.546}, "area_of_both_spins_per_A2": 22.3, "mean_speed_1e5_m_s": 7.56, "states_per_eV_and_atom": 0.608}, "HSE06": {"rho_lambda_1e-16_ohm_m2": {"along a": 18.0, "along b": 15.1, "along c": 10.2, "mean": 13.6}, "ballistic_conductance_1e15_S_m2": {"(001)": 0.631, "(100)": 0.425, "(010)": 0.499, "(110)": 0.45, "(101)": 0.576, "(011)": 0.628, "(111)": 0.572, "mean over all planes": 0.55}, "area_of_both_spins_per_A2": 22.4, "mean_speed_1e5_m_s": 8.52, "states_per_eV_and_atom": 0.514}}, "mean_rho_lambda": {"range_across_methods_as_percent_of_their_mean": 10.0, "over_copper's_in_the_same_functional": {"r²SCAN": 2.07, "PBEsol": 2.07, "RPBE": 2.11, "r²SCAN with spin–orbit coupling": 2.08, "LAK": 2.0, "TASK": 2.09, "HSE06": 2.07}}, "sheets_in_r²SCAN_at_0_K_with_at_least_1_percent_of_the_area": [{"copies": 1, "form": "open", "percent_of_the_area": 100.0, "mean_speed_1e5_m_s": 6.96}], "percent_of_the_projected_states_within_0.1_eV_of_the_Fermi_level_in_r²SCAN": {"Ca s": 30, "Ca p": 14, "Ca d": 21, "Ag s": 14, "Ag p": 20, "Ag d": 3}, "notes_on_the_results": {"doubts": ["In HSE06 the program warned of a possible lower state, with a gap or unpaired spins, though true metals can get that warning too. A search of the primitive cell found none."]}, "run_times": ["r²SCAN relaxation of the crystal, with a search for lower electronic states, in the DFT code (4 atoms): 369 s on 32 vCPUs (Intel Xeon).", "PBEsol relaxation of the crystal, with a search for lower electronic states, in the DFT code (4 atoms): 144 s on 32 vCPUs (Intel Xeon).", "RPBE relaxation of the crystal, with a search for lower electronic states, in the DFT code (4 atoms): 58 s on 32 vCPUs (AMD EPYC).", "r²SCAN Fermi surface, in the DFT code (4 atoms): 45 s on 16 vCPUs (AMD EPYC 9755).", "PBEsol Fermi surface, in the DFT code (4 atoms): 11 s on 16 vCPUs (AMD EPYC).", "RPBE Fermi surface, in the DFT code (4 atoms): 24 s on 16 vCPUs (Intel Xeon 6975P-C).", "r²SCAN with spin–orbit coupling Fermi surface, in the DFT code (4 atoms): 40 s on 16 vCPUs (AMD EPYC).", "LAK Fermi surface, in the DFT code (4 atoms): 14 s on 16 vCPUs (AMD EPYC 9R45).", "TASK Fermi surface, in the DFT code (4 atoms): 45 s on 16 vCPUs (AMD EPYC 9755).", "HSE06 Fermi surface, in the DFT code (4 atoms): 87 s on 16 vCPUs (Intel Xeon).", "HSE06 Fermi surface after a search for lower electronic states, in the DFT code (4 atoms): 258 s on 16 vCPUs (Intel Xeon 6975P-C)."]}